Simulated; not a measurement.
{"material": "amorphous Si₉₁Ti₉ oxynitride with 5% N", "family": "silicate, aluminate and oxynitride glasses", "design": {"Al": 0, "Mg": 0, "Sr": 0, "La": 0, "Y": 0, "Sc": 0, "Ta": 0, "Ti": 9, "nitrogen": 5}, "nominal_atomic_percent": {"Si": 30.84, "Ti": 3.05, "O": 62.81, "N": 3.31}, "method": "One small cell of this glass, which a learned potential quenched from the melt. r²SCAN in the DFT code relaxed the atoms without spin, in a cell whose volume the potential had set, and HSE06 was run on the result. A gap lies between a cell's highest filled and lowest empty levels at Γ, so tail and defect states count. The formation energy is from the elements' crystals and O₂ and N₂ molecules, with no correction. The quench is many orders of magnitude faster than any real melt's, and the glass has no hydrogen or pores, so a deposited film may be denser or lighter. This composition may crystallise, unmix or lose nitrogen when it is really melted.", "check_against_measurements": "None of these values has been checked against measurements.", "atoms_in_the_cell": {"N": 2, "O": 51, "Si": 25, "Ti": 2}, "shows_crystalline_order": false, "formation_energy_ev_per_atom": -2.86, "r2scan_gap_ev": 4.076, "hse06_gap_ev": 5.319, "relaxation": {"converged": true, "steps": 6, "energy_change_ev": -0.087, "largest_force_left_ev_per_angstrom": 0.054}, "structure_from_the_learned_potential": {"cubic_cell_side_angstrom": 10.617, "positions_angstrom": {"N": [[7.082, 0.73, 4.117], [2.308, 3.334, 5.314]], "O": [[9.569, 3.97, 2.093], [5.84, 5.287, 6.161], [6.234, 7.762, 1.528], [4.019, 5.487, 4.373], [9.083, 0.839, 7.708], [3.716, 9.991, 5.48], [6.889, 2.895, 3.022], [2.604, 9.58, 3.06], [7.481, 4.364, 8.062], [0.6, 7.135, 7.139], [10.182, 6.174, 0.834], [1.571, 10.161, 0.763], [4.958, 1.462, 9.697], [8.143, 4.829, 10.617], [3.638, 3.612, 2.375], [2.768, 8.533, 7.485], [4.371, 5.949, 1.162], [7.513, 3.297, 5.631], [7.907, 8.809, 3.311], [0.604, 9.934, 7.199], [6.903, 7.554, 8.26], [1.583, 0.703, 4.667], [1.371, 6.591, 9.595], [6.25, 6.838, 4.008], [8.908, 1.409, 2.143], [1.473, 8.664, 5.174], [10.332, 0.812, 10.041], [6.396, 0.835, 1.304], [8.144, 6.217, 2.366], [0.724, 2.262, 6.746], [4.588, 7.545, 5.911], [9.538, 3.095, 9.129], [8.296, 5.956, 6.133], [10.523, 2.536, 4.037], [7.656, 1.468, 9.77], [1.5, 4.707, 7.698], [1.924, 5.072, 1.051], [3.846, 8.669, 1.1], [7.079, 8.931, 5.712], [3.218, 2.746, 7.979], [9.257, 10.239, 5.326], [1.523, 7.669, 1.461], [9.747, 5.604, 8.609], [6.41, 9.8, 9.87], [5.078, 2.602, 4.908], [5.132, 9.402, 7.72], [3.862, 3.76, 10.361], [9.06, 8.797, 7.533], [0.729, 1.976, 1.568], [4.971, 7.565, 9.784], [2.301, 1.64, 10.109]], "Si": [[3.477, 4.59, 1.082], [2.343, 9.918, 4.587], [1.07, 1.002, 0.303], [9.643, 10.181, 6.922], [0.665, 5.974, 8.262], [7.819, 9.863, 4.593], [1.319, 8.527, 6.797], [7.158, 7.428, 2.804], [1.054, 2.151, 5.117], [7.325, 1.386, 2.507], [2.365, 9.037, 1.578], [6.308, 0.747, 10.287], [4.844, 7.449, 0.765], [1.12, 6.392, 0.576], [1.996, 3.309, 7.045], [5.863, 8.603, 8.931], [4.094, 8.886, 6.623], [3.611, 2.385, 9.534], [8.702, 4.478, 9.122], [8.969, 5.272, 1.349], [10.093, 2.49, 2.466], [7.314, 4.689, 6.479], [5.184, 6.321, 5.086], [6.647, 2.378, 4.585], [9.159, 1.524, 9.17]], "Ti": [[3.783, 3.694, 4.2], [7.894, 7.673, 6.787]]}}, "structure_relaxed_by_dft": {"cubic_cell_side_angstrom": 10.617, "positions_angstrom": {"N": [[7.117, 0.77, 4.101], [2.339, 3.317, 5.299]], "O": [[9.583, 3.977, 2.068], [5.86, 5.271, 6.189], [6.216, 7.757, 1.571], [4.043, 5.488, 4.37], [9.078, 0.803, 7.721], [3.701, 9.951, 5.481], [6.924, 2.93, 3.0], [2.578, 9.558, 3.069], [7.5, 4.336, 8.059], [0.597, 7.094, 7.126], [10.161, 6.196, 0.805], [1.582, 10.163, 0.756], [4.953, 1.489, 9.712], [8.142, 4.818, 0.004], [3.614, 3.615, 2.364], [2.754, 8.484, 7.484], [4.326, 5.959, 1.175], [7.56, 3.325, 5.61], [7.905, 8.819, 3.326], [0.61, 9.908, 7.204], [6.889, 7.618, 8.282], [1.582, 0.688, 4.673], [1.379, 6.559, 9.588], [6.282, 6.834, 4.051], [8.916, 1.429, 2.103], [1.464, 8.636, 5.18], [10.34, 0.784, 10.035], [6.387, 0.872, 1.313], [8.145, 6.221, 2.371], [0.727, 2.264, 6.706], [4.61, 7.524, 5.95], [9.541, 3.069, 9.15], [8.302, 5.985, 6.155], [10.532, 2.533, 4.013], [7.662, 1.453, 9.776], [1.49, 4.676, 7.69], [1.889, 5.055, 1.046], [3.85, 8.685, 1.109], [7.066, 8.975, 5.731], [3.215, 2.726, 7.963], [9.253, 10.257, 5.326], [1.523, 7.662, 1.443], [9.761, 5.57, 8.629], [6.374, 9.818, 9.907], [5.119, 2.676, 4.879], [5.08, 9.427, 7.758], [3.833, 3.781, 10.347], [9.088, 8.748, 7.473], [0.744, 1.989, 1.55], [4.976, 7.562, 9.81], [2.291, 1.654, 10.093]], "Si": [[3.442, 4.594, 1.078], [2.326, 9.887, 4.595], [1.073, 1.001, 0.297], [9.655, 10.16, 6.912], [0.668, 5.949, 8.26], [7.808, 9.887, 4.598], [1.306, 8.492, 6.793], [7.164, 7.426, 2.834], [1.073, 2.155, 5.083], [7.342, 1.423, 2.489], [2.359, 9.027, 1.579], [6.298, 0.771, 10.302], [4.834, 7.447, 0.794], [1.105, 6.383, 0.564], [2.006, 3.299, 7.019], [5.822, 8.634, 8.959], [4.078, 8.871, 6.637], [3.602, 2.402, 9.525], [8.705, 4.458, 9.133], [8.964, 5.282, 1.345], [10.107, 2.5, 2.44], [7.354, 4.703, 6.481], [5.205, 6.301, 5.121], [6.681, 2.433, 4.562], [9.165, 1.5, 9.18]], "Ti": [[3.793, 3.717, 4.176], [7.842, 7.692, 6.795]]}}, "run_times": ["a learned potential's quench at 7 K/ps in LAMMPS, 4 melts to a run, 4 runs (399 to 401 atoms): 3,253 to 3,316 s each on 4 vCPUs (AMD EPYC).", "a learned potential's quench of 6 small cells in LAMMPS (80 atoms): 180 s on 4 vCPUs (AMD EPYC).", "r²SCAN relaxation, 6 runs (77 to 82 atoms): 18 to 106 s each on 16 vCPUs (AMD EPYC, Intel Xeon).", "r²SCAN single point, 6 runs (77 to 82 atoms): 5 to 15 s each on 16 vCPUs (AMD EPYC, Intel Xeon).", "HSE06 single point, 6 runs (77 to 82 atoms): 19 to 33 s each on 16 vCPUs (AMD EPYC, Intel Xeon)."]}